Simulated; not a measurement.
{"series": "Adsorption of the chlorosilanes on TiN(111), with a full layer of O in the places of the next N", "what_changes": "the number of Cl", "about": "These values are gathered from the members' own records, and the series may have further members that aren't given here. A pair of members is compared in the methods that have both. The methods disagree on it if two put it in opposite orders, each by more than any stated margin, and it's otherwise too close to tell if one is within that margin. Signs are counted likewise. A percentage is null where the mean size is within the margin. Agreement between methods doesn't show that they're right.", "quantities": [{"quantity": "adsorption energy, in eV", "methods_and_checks": ["Plane-wave PAW DFT, with one adsorbate in a periodic slab's cell. A learned potential proposed the poses, r²SCAN+rVV10 relaxed the best, and the other functionals took its lowest structure, which they relaxed again on metals and left as it was elsewhere, so another form may be lower in them. Each value is for the lowest structure found in which the adsorbate stays whole, counted from the clean slab and the free adsorbate, and is negative for binding. A member that reacted in every start, or in effect in its lowest structure, is missing. Reactions weren't searched for and no barrier was calculated, so a member with no remark on a lower product may be only metastable too. Members can also differ in their cell, as each one's coverage shows, and unlike surfaces in their slab's thickness and in how fully they're ended."], "members": [{"member": "SiH4", "note": "1.1 per nm²; no bond to the surface; its class is unchecked against measurements", "r²SCAN+rVV10": -0.21, "rev-vdW-DF2": -0.19, "vdW-DF2": -0.21}, {"member": "SiH2Cl2", "note": "1.1 per nm²; no bond to the surface; its class is unchecked against measurements", "r²SCAN+rVV10": -0.36, "rev-vdW-DF2": -0.31, "vdW-DF2": -0.35}, {"member": "SiHCl3", "note": "1.1 per nm²; no bond to the surface; its class is unchecked against measurements", "r²SCAN+rVV10": -0.41, "rev-vdW-DF2": -0.35, "vdW-DF2": -0.39}, {"member": "SiCl4", "note": "1.1 per nm²; no bond to the surface; its class is unchecked against measurements", "r²SCAN+rVV10": -0.43, "rev-vdW-DF2": -0.36, "vdW-DF2": -0.4}], "agreement": {"margin": 0.05, "all methods": {"on_each_member's_sign": {"agree": 4, "disagree": 0}, "on_each_pair's_order": {"agree": 3, "disagree": 0, "too_close_to_tell": 3}}, "rev-vdW-DF2 against r²SCAN+rVV10": {"on_each_member's_sign": {"agree": 4, "disagree": 0}, "on_each_pair's_order": {"agree": 3, "disagree": 0, "too_close_to_tell": 3}, "mean_difference": 0.05, "mean_absolute_difference_as_percent_of_the_mean_size": 14.2, "mean_absolute_difference_in_changes_between_members_as_percent_of_their_mean_size": 22.5}, "vdW-DF2 against r²SCAN+rVV10": {"on_each_member's_sign": {"agree": 4, "disagree": 0}, "on_each_pair's_order": {"agree": 3, "disagree": 0, "too_close_to_tell": 3}, "mean_difference": 0.015, "mean_absolute_difference_as_percent_of_the_mean_size": 4.3, "mean_absolute_difference_in_changes_between_members_as_percent_of_their_mean_size": 14.1}}}]}